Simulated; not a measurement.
{"formula": "Fr2NaAt", "space_group": "P4/mmm", "property": "relaxed structure and formation energy", "method": {"name": "r²SCAN+rVV10", "program": "our DFT code", "known_error": "On compounds with a large volume per atom in our tests, it missed measured formation enthalpies by 0.06 eV per atom and volumes by 1.7% on average."}, "notes": ["A learned potential took the relaxation's first steps, and DFT finished it. No distortion of lower symmetry was looked for, except any that an order of spins or orbitals brings, so the crystal may be unstable against one.", "The values with spin–orbit coupling rest on a further run, with no atom moved. All the others leave it out. In our tests on six compounds, our DFT code and VASP differed by 0.01 eV per atom on average in the coupling's effect on the formation energy.", "The hull is built from a list of measured and predicted phases of these elements, in the same method. Most of those were relaxed by a learned potential and then loosely by DFT, which in a few left the potential's cell as it was.", "The states at the Fermi level are averaged over about 0.1 eV.", "Our list of phases has no other structure of this formula, so none was compared.", "Nearly all the compounds of At and Fr from which the hull is built are copies of like elements' compounds, so a missing competing phase is likelier than usual.", "Spin–orbit coupling, left out unless a result names it, is strong in At. In our r²SCAN tests it raised four astatides' formation energies by 0.2 eV per At atom, lowered KAtF₄'s by as much, and narrowed the astatides' gaps by up to 0.9 eV.", "Astatine and francium have no stable isotopes, so this crystal is radioactive."], "values": {"formation_energy_eV_per_atom": -0.726, "energy_above_hull_meV_per_atom": 52, "band_gap_eV": 0.0, "states_at_fermi_level_per_eV_per_atom": 0.32, "unenhanced_sommerfeld_coefficient_mJ_per_K2_per_mol_of_atoms": 0.75, "density_g_per_cm3": 4.57, "volume_Å3_per_atom": 61.67, "magnetic_order": "none", "formation_energy_with_spin_orbit_eV_per_atom": -0.68, "band_gap_with_spin_orbit_eV": 0.0, "states_at_fermi_level_with_spin_orbit_per_eV_per_atom": 0.32, "dimensions_of_bonding": 3, "is_polar": false, "nearest_neighbours_Å": {"Fr–At": 4.1, "Fr–Na": 4.56}, "neighbours": {"Fr": "4 At at 4.10 Å, 1 Fr at 4.56 Å and 4 Na at 4.56 Å", "Na": "8 Fr at 4.56 Å", "At": "8 Fr at 4.10 Å [AtFr₈ cube]"}, "lowest_mixture_of_other_formulas": [{"formula": "FrAt", "space_group": "Pm-3m", "share_of_atoms": 0.5, "formation_energy_eV_per_atom": -1.557, "structure_is_by_analogy": true}, {"formula": "Fr", "share_of_atoms": 0.25}, {"formula": "Na", "share_of_atoms": 0.25}], "energy_above_that_mixture_meV_per_atom": 52}, "structure": {"cell": {"a": 4.82, "c": 10.618}, "sites": [["Fr", "2g", 0, 0, 0.2855], ["Na", "1c", 0.5, 0.5, 0], ["At", "1d", 0.5, 0.5, 0.5]], "relaxed_in": "r²SCAN+rVV10", "before_relaxation": {"source": "a guess, made by putting other elements into another crystal's structure, with its cell estimated from like compounds, by learned potentials and a fit to DFT's volumes", "space_group": "P4/mmm", "cell": {"a": 4.89, "c": 10.465}, "sites": [["Fr", "2g", 0, 0, 0.2801], ["Na", "1c", 0.5, 0.5, 0], ["At", "1d", 0.5, 0.5, 0.5]]}}, "notes_on_the_results": {"notes": ["The formation energy is relative to bcc Fr (a calculated form, as the solid has never been made), bcc Na and solid At₂ (a calculated form, as the solid has never been made).", "The relaxed crystal is itself among the listed phases, one built by analogy with a form of Cs₂NaI.", "No lower state came from starting with parallel or opposed spins."]}, "run_times": {"relaxation_and_ground_state": ["The learned potential PET-MAD, first guess at the structure, which DFT may not use (4 atoms): 19 s on 4 vCPUs (Intel Xeon).", "Our DFT code, r²SCAN+rVV10 single point, 8 runs: from 15 s (4 atoms, 150 k-points, light settings) to 4.2 min (8 atoms, 64 k-points, spin-polarised, light settings) on 4 vCPUs (Intel Xeon), summing to 11 min.", "Our DFT code, r²SCAN+rVV10 relaxation (4 atoms, 192 k-points, 19 steps): 5.2 min on 4 vCPUs (Intel Xeon).", "Our DFT code, r²SCAN+rVV10 relaxation (4 atoms, 968 k-points, 12 steps): 2.0 min on 16 vCPUs (Intel Xeon).", "Our DFT code, r²SCAN+rVV10 single point with band energies (4 atoms, 192 k-points, bands at 93 k-points): 30 s on 4 vCPUs (Intel Xeon).", "Our DFT code, r²SCAN+rVV10 single point with density of states (4 atoms, 576 k-points): 53 s on 4 vCPUs (Intel Xeon).", "Our DFT code, r²SCAN+rVV10+SOC single point with density of states (4 atoms, 576 k-points): 1.7 min on 16 vCPUs (Intel Xeon).", "Together these used 2.2 vCPU-hours."]}}